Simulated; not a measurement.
{"formula": "CaSi6N8", "space_group": "Imm2", "property": "dielectric response", "method": {"name": "r²SCAN perturbation theory, at 0 K", "program": "dft", "known_error": "In our tests against measurements, in r²SCAN, electronic permittivities of main-group and closed-shell compounds were typically 4% too high (65 crystals)."}, "notes": ["The indices and the reflectance, at normal incidence, hold well below the gap and above the vibrations, and the polarisability is by Clausius and Mossotti's relation. A single permittivity is a mean over directions, and the single index and the reflectance follow from the mean electronic permittivity. The principal indices are listed lowest first, and the birefringence is their spread.", "Tensors have x along a and y in the plane of a and b, and a Born tensor is that of the atom at its site's listed position, with a row for each direction of the field. An element's sites are numbered in the structure's order.", "The listed frequencies are harmonic, at Γ and transverse, with each degenerate set given once. Stability away from Γ wasn't calculated.", "The remaining notes are on the crystal's structure and ground state.", "The gap in r²SCAN is typically 20 to 30% too narrow, by our tests."], "caution": "Some of these results are doubtful; see the notes after them.", "values": {"static_permittivity": null, "electronic_permittivity": 4.26, "ionic_permittivity": null, "refractive_index": 2.06, "principal_refractive_indices": [2.047, 2.051, 2.096], "birefringence": 0.049, "reflectance_below_the_gap": 0.121, "electronic_polarisability_Å3_per_formula_unit": 21.8, "static_permittivity_tensor": null, "electronic_permittivity_tensor": [[4.21, 0, 0], [0, 4.19, 0], [0, 0, 4.39]], "born_charges_e": [{"site": "Ca", "mean": 2.67, "tensor": [[2.97, 0, 0], [0, 2.54, 0], [0, 0, 2.51]]}, {"site": "Si1", "mean": 2.62, "tensor": [[2.88, 0, 0], [0, 2.24, 0.35], [0, 0.27, 2.73]]}, {"site": "Si2", "mean": 3.22, "tensor": [[3.06, -0.3, -0.1], [-0.24, 3.33, -0.11], [0.02, -0.09, 3.28]]}, {"site": "N1", "mean": -2.55, "tensor": [[-2.27, 0, -0.31], [0, -3.38, 0], [-0.18, 0, -2.0]]}, {"site": "N2", "mean": -2.6, "tensor": [[-3.1, 0, 0], [0, -1.88, 0.31], [0, 0.3, -2.81]]}, {"site": "N3", "mean": -2.62, "tensor": [[-2.56, 0.88, 0.12], [0.82, -2.45, 0.29], [0.26, 0.07, -2.86]]}], "infrared_active_frequencies_cm-1": [26, 114, 123, 231, 269, 308, 327, 332, 332, 390, 428, 441, 461, 465, 496, 502, 597, 597, 639, 646, 676, 727, 787, 812, 841, 875, 883, 920, 927, 955, 959, 965, 1066], "permittivity_that_each_adds": null, "other_optical_frequencies_cm-1": [268, 329, 361, 390, 527, 858, 879, 959, 1106], "highest_polar_longitudinal_frequency_cm-1": 1164}, "structure": {"cell": {"a": 7.905, "b": 9.228, "c": 4.811}, "sites": [["Ca", "2a", 0, 0, 0], ["Si", "4d", 0, 0.3723, 0.4397], ["Si", "8e", 0.2025, 0.3386, 0.9307], ["N", "4c", 0.2112, 0, 0.3553], ["N", "4d", 0, 0.3154, 0.7854], ["N", "8e", 0.1803, 0.3016, 0.2839]], "relaxed_in": "r²SCAN", "starting_structure": "a guess, made by putting other elements into another crystal's structure, and relaxing or resizing it with learned potentials"}, "ground_state": {"method": "r²SCAN", "program": "dft", "energy_above_hull_meV_per_atom": 43, "magnetic_order": "none"}, "notes_on_the_results": {"notes": ["The static permittivity is too unsure to count as a result. It rests on a polar vibration so soft, at 26 cm⁻¹, that a small error in the forces would change it by more than a fifth. As calculated, the static permittivity would be 13.3 along a, 120 along b and 11.0 along c, with a mean of 48.2. The polar vibrations' mean frequency, weighted by what each adds and taken over inverse squares, is only roughly 28 cm⁻¹.", "The lowest optical vibration's kinetic energy is 86% Ca, and the highest one's 81% N and 19% Si."]}, "run_times": {"this_property": ["r²SCAN DFPT Γ-point phonons, permittivity and Born charges with their ground state (15 atoms, 72 k-points, further k-points of its own for the field's response): 13 s on 16 vCPUs (AMD EPYC)."]}}